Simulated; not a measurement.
{"property": "local vibrational modes of a defect", "host": "bixbyite Y₂O₃", "formula": "Y2O3", "defect": "N on a site of O paired with Si on a site of Y", "symbol": "N_O–Si_Y", "charge": "+3", "space_group_of_the_host": "Ia-3", "series": ["Local modes of N on a site of O paired with another defect, in bixbyite Y₂O₃", "Local modes of N_O–Si_Y in bixbyite Y₂O₃, by charge", "Local modes of N_O–Si_Y(+3) across hosts"], "method": "Every value is calculated by DFT, and not measured, in the plane-wave PAW program VASP 6.6.1, and is in the meta-GGA r²SCAN unless it's under another method's name. The cell has 80 sites, on the lattice of r²SCAN in our DFT code, with one mean-value k-point, a cutoff of 500 eV and the PAW files N_GW_new, O_GW_new, Si and Y_sv. Its charge has a uniform background, and its forces no correction for that. Each run began with a rough one in PBEsol, from neutral atoms, whose mismatch in charge can set off a BRMIX warning there. The form and spin that it starts from were the lowest at this charge in HSE06, in a search of many sites, shapes and spins in our DFT code, on an earlier build, in which this charge is stable for some Fermi levels. That leaves out states whose carrier spreads into the host's bands. Such a search misses a lower form in about 4% of cases. r²SCAN relaxed that start, and moved each light atom (N#2 and Si#1) by ±0.02 Å along three axes. The other force constants began as the perfect supercell's in r²SCAN, with guessed springs for new bonds. Those that a local mode needs were then calculated, by further moves along it, until at least 95% of it lay along calculated moves. That analysis is by our own code. To compare methods, the screened hybrid HSE06 and the GGAs PBEsol and RPBE were each set to relax the defect in that cell, and to move it there along the highest of those modes, up to three (only the highest of a degenerate set), allowing for a small change in their shape. All keep that one lattice. Each method's own would change its values. There is no dispersion term, spin–orbit coupling, temperature or zero-point expansion of the lattice.", "lab_check": "For modes of heavier atoms, r²SCAN passed a check against 45 measured lines in semiconductors, with none in an oxide. It found no mode for one. Its harmonic values of the rest were 2.0% off on average and 9% at worst, and its changes between defects in one host were 8% off, with the right sign in 269 of the 270 that were over 3%. HSE06 was about 2% off, and PBEsol and RPBE 3 to 4% too low. Over both H and heavier atoms, 45 isotope shifts were 4.6% off. Most of the measured lines were read in abstracts, reviews and tables, and no mode in a gap of the host's bands was among them.", "known_error": "In 95 defects in oxides, nitrides and other crystals with wide gaps, a cell of about twice this size changed local modes by 0.5% on average and 2.6% at most, but for one that relaxed otherwise. A 2×2×2 k-mesh changed those of about 120 defects by 0.2% on average and 3% at most. Harder PAW files at 950 eV changed 115 defects' modes by 0.5% on average and 7% at most. Moving every atom changed three defects' by at most 0.2%. A mode near a band's edge can count as local in one cell and not in another, and one can be missed if it's weakly localised, above all in a gap, or if it lies mostly on a displaced neighbour. Under 1,000 cm⁻¹ HSE06's values, which come from its forces, are now and then rough. ", "definitions": "A local mode here lies outside the perfect crystal's phonon bands (over 1% above their top, or in a gap and 2.5% clear of them), and has at least 30% of its kinetic energy on the light atoms and their neighbours. The defect's other atoms may have modes of their own, which are given apart, and only where they were calculated and lie over 2% above the bands. The point group is that of the atoms within about 3 Å of the defect, to 0.05 Å. Modes that it makes degenerate are given as one, at their mean, since the cell's shape and its k-points can split them, and can lower the point group too. Wavenumbers are harmonic unless they're called anharmonic, and are for each element's commonest isotope. Whether a mode shows in infrared absorption or Raman scattering isn't calculated. A light atom's force constants and own wavenumbers are with every other atom held, along its three principal axes, and aren't lines of a spectrum. Its quartiles are those of the wavenumbers among which its kinetic energy along that axis is shared once all atoms move. Inside the host's bands these are rough, since they rest mostly on the perfect crystal's force constants, and are no sharp lines. A small v is a vacancy.", "structure_in_r²SCAN": {"shape": "One Si lies 0.64 Å from a 6-fold site of Y, with 3 O at 1.64 to 1.66 Å and 1 N at 1.81 Å. One N lies between the sites, with 1 O at 1.40 Å, 1 Si at 1.81 Å and 1 Y at 2.49 Å. A 4-fold site of O is empty, 2.84 Å from the Si and 1.45 Å from the N. Those two atoms are 1.81 Å apart.", "point_group": "C1", "atoms_Å": {"Si#1": "0.000 0.000 0.000", "N#2": "-1.192 1.252 0.543", "O#3": "-1.669 1.722 -0.686", "O#4": "0.884 -0.687 1.198", "O#5": "-0.880 -0.980 -0.987", "O#6": "1.012 1.007 -0.839", "Y#7": "-2.956 3.002 0.723"}, "largest_force_left_eV/Å": 0.005}, "electrons_in_r²SCAN": {"net_spin_μB": 1, "moments_in_the_atoms'_spheres_μB": {"N#2": 0.56, "O#3": 0.16}, "least_gap_within_one_spin_at_the_k_point_eV": 2.33, "energies_of_other_net_spins_above_it_unrelaxed_eV": {"3 μB": 4.29}}, "top_of_the_host's_phonon_bands_in_r²SCAN": "619 cm⁻¹, from the force constants of a perfect cell of 160 sites. Those lack the long-range field of the longest longitudinal optical waves, which may lie higher, or in a gap. Without that field a gap among the optical bands can also close, and a mode in it then isn't listed.", "local_modes": [{"r²SCAN_wavenumber_cm⁻¹": 986, "degeneracy": 1, "lies": "59% above the host's phonon bands", "motion": "It mainly stretches O#3–N#2.", "shares_of_its_kinetic_energy": {"N#2": 0.52, "O#3": 0.46}, "moves_for_a_longest_of_1": {"Si#1": "-0.02 0.04 0.11", "N#2": "0.44 -0.44 0.78", "O#3": "-0.29 0.29 -0.78", "O#5": "-0.04 -0.04 -0.06", "O#6": "0.03 0.03 -0.05"}, "changes_of_bonds_with_those_moves": {"N#2–O#3": 1.87, "Si#1–N#2": -0.44, "N#2–Y#7": 0.57, "Si#1–O#5": 0.16}, "direction_of_N#2's_move": "16° from a ⟨111⟩ direction", "isotopes_in_r²SCAN": [{"change": "¹⁵N in place of ¹⁴N at N#2", "wavenumber_cm⁻¹": 969, "shift_cm⁻¹": -16.9}, {"change": "¹⁸O in place of ¹⁶O at O#3", "wavenumber_cm⁻¹": 961, "shift_cm⁻¹": -25.1}], "by_method_cm⁻¹": {"r²SCAN": 986, "HSE06": 1077, "PBEsol": 1000, "RPBE": 952}, "methods'_range_as_%_of_their_mean": 12.4}, {"r²SCAN_wavenumber_cm⁻¹": 904, "degeneracy": 1, "lies": "46% above the host's phonon bands", "shares_of_its_kinetic_energy": {"Si#1": 0.46, "O#4": 0.36, "O#5": 0.15}, "moves_for_a_longest_of_1": {"Si#1": "-0.57 0.07 -0.63", "N#2": "0.14 -0.14 0.04", "O#3": "-0.02 0.03 -0.06", "O#4": "0.53 -0.43 0.73", "O#5": "0.32 0.39 0.40", "O#6": "0.05 0.03 0.01"}, "changes_of_bonds_with_those_moves": {"N#2–O#3": 0.2, "Si#1–N#2": -0.42, "N#2–Y#7": 0.2, "Si#1–O#4": 1.8, "Si#1–O#5": -1.29}, "direction_of_Si#1's_move": "5° from a ⟨110⟩ direction", "isotopes_in_r²SCAN": [{"change": "³⁰Si in place of ²⁸Si at Si#1", "wavenumber_cm⁻¹": 891, "shift_cm⁻¹": -13.7}, {"change": "¹⁸O in place of ¹⁶O at O#4", "wavenumber_cm⁻¹": 889, "shift_cm⁻¹": -15.0}], "by_method_cm⁻¹": {"r²SCAN": 904, "HSE06": 914, "PBEsol": 871, "RPBE": 877}, "methods'_range_as_%_of_their_mean": 4.9}, {"r²SCAN_wavenumber_cm⁻¹": 863, "degeneracy": 1, "lies": "39% above the host's phonon bands", "shares_of_its_kinetic_energy": {"Si#1": 0.41, "O#6": 0.33, "O#5": 0.14, "O#4": 0.07, "N#2": 0.02}, "moves_for_a_longest_of_1": {"Si#1": "-0.31 -0.75 0.19", "N#2": "-0.18 0.15 0.12", "O#4": "-0.21 0.24 -0.30", "O#5": "0.31 0.44 0.38", "O#6": "0.62 0.56 -0.55"}, "changes_of_bonds_with_those_moves": {"Si#1–N#2": 0.51, "N#2–Y#7": -0.24, "Si#1–O#4": -0.72, "Si#1–O#5": -1.15, "Si#1–O#6": 1.74}, "direction_of_Si#1's_move": "26° from a ⟨100⟩ direction", "isotopes_in_r²SCAN": [{"change": "¹⁵N in place of ¹⁴N at N#2", "wavenumber_cm⁻¹": 862, "shift_cm⁻¹": -0.5}, {"change": "³⁰Si in place of ²⁸Si at Si#1", "wavenumber_cm⁻¹": 851, "shift_cm⁻¹": -11.7}, {"change": "¹⁸O in place of ¹⁶O at O#6", "wavenumber_cm⁻¹": 851, "shift_cm⁻¹": -11.9}], "by_method_cm⁻¹": {"r²SCAN": 863, "HSE06": 872, "PBEsol": 824, "RPBE": 831}, "methods'_range_as_%_of_their_mean": 5.6}, {"r²SCAN_wavenumber_cm⁻¹": 806, "degeneracy": 1, "lies": "30% above the host's phonon bands", "shares_of_its_kinetic_energy": {"O#6": 0.35, "O#5": 0.29, "Si#1": 0.17, "O#4": 0.14, "N#2": 0.03}, "moves_for_a_longest_of_1": {"Si#1": "-0.29 0.27 0.37", "N#2": "0.10 -0.13 -0.26", "O#3": "0.00 0.00 0.15", "O#4": "0.33 -0.33 0.42", "O#5": "-0.39 -0.61 -0.55", "O#6": "0.63 0.52 -0.58"}, "changes_of_bonds_with_those_moves": {"N#2–O#3": -0.29, "Si#1–N#2": -0.71, "N#2–Y#7": 0.16, "Si#1–O#4": 0.62, "Si#1–O#5": 1.13, "Si#1–O#6": 1.19}, "isotopes_in_r²SCAN": [{"change": "¹⁵N in place of ¹⁴N at N#2", "wavenumber_cm⁻¹": 806, "shift_cm⁻¹": -0.6}, {"change": "³⁰Si in place of ²⁸Si at Si#1", "wavenumber_cm⁻¹": 802, "shift_cm⁻¹": -4.4}]}, {"r²SCAN_wavenumber_cm⁻¹": 748, "degeneracy": 1, "lies": "21% above the host's phonon bands", "motion": "It's shared by Si#1 and N#2.", "shares_of_its_kinetic_energy": {"N#2": 0.64, "Si#1": 0.16, "O#4": 0.08, "O#5": 0.07, "O#3": 0.03}, "moves_for_a_longest_of_1": {"Si#1": "0.24 -0.14 -0.22", "N#2": "-0.59 0.60 0.54", "O#3": "0.02 -0.03 -0.19", "O#4": "0.12 -0.12 0.29", "O#5": "-0.16 -0.20 -0.18", "O#6": "0.07 0.10 -0.06"}, "changes_of_bonds_with_those_moves": {"N#2–O#3": 0.22, "Si#1–N#2": 1.28, "N#2–Y#7": -0.88, "Si#1–O#4": 0.3, "Si#1–O#5": 0.22}, "direction_of_N#2's_move": "2° from a ⟨111⟩ direction", "isotopes_in_r²SCAN": [{"change": "¹⁵N in place of ¹⁴N at N#2", "wavenumber_cm⁻¹": 732, "shift_cm⁻¹": -16.1}, {"change": "³⁰Si in place of ²⁸Si at Si#1", "wavenumber_cm⁻¹": 744, "shift_cm⁻¹": -4.2}]}], "light_atoms_in_r²SCAN": [{"atom": "N#2", "neighbours_Å": {"O#3": 1.399, "Si#1": 1.812, "Y#7": 2.491}, "principal_axes": [{"axis": "0.58 -0.58 0.57", "force_constant_eV/Å²": 28.8, "own_wavenumber_cm⁻¹": 748, "quartiles_cm⁻¹": [250, 750, 990]}, {"axis": "-0.40 0.41 0.82", "force_constant_eV/Å²": 21.9, "own_wavenumber_cm⁻¹": 653, "quartiles_cm⁻¹": [370, 750, 750]}, {"axis": "0.71 0.71 0.00", "force_constant_eV/Å²": 5.24, "own_wavenumber_cm⁻¹": 319, "quartiles_cm⁻¹": [250, 280, 370]}]}, {"atom": "Si#1", "neighbours_Å": {"O#4": 1.639, "O#5": 1.646, "O#6": 1.656, "N#2": 1.812}, "principal_axes": [{"axis": "0.64 -0.09 0.76", "force_constant_eV/Å²": 46.2, "own_wavenumber_cm⁻¹": 670, "quartiles_cm⁻¹": [290, 550, 900]}, {"axis": "0.26 0.96 -0.11", "force_constant_eV/Å²": 38.8, "own_wavenumber_cm⁻¹": 614, "quartiles_cm⁻¹": [250, 470, 860]}, {"axis": "0.72 -0.27 -0.64", "force_constant_eV/Å²": 30.3, "own_wavenumber_cm⁻¹": 543, "quartiles_cm⁻¹": [280, 460, 750]}]}], "bonds_by_method_Å": {"N#2–O#3": {"r²SCAN": 1.399, "HSE06": 1.375, "PBEsol": 1.389, "RPBE": 1.409}, "mean from Si#1 to O#4, O#5 and O#6": {"r²SCAN": 1.647, "HSE06": 1.644, "PBEsol": 1.662, "RPBE": 1.662}}, "host_crystal": {"primitive_cell_Å": ["5.3045 5.3045 5.3045", "5.3045 -5.3045 -5.3045", "-5.3045 5.3045 -5.3045"], "supercell_matrices": {"80 sites": [[1, 0, 1], [0, 1, 1], [-1, -1, 0]]}}, "run_times": ["r²SCAN relaxation, force constants and local modes, in VASP, in the small cell (80 atoms): 5,248 s on 32 vCPUs (AMD EPYC).", "HSE06 relaxation and displacements, in VASP, in the small cell (80 atoms): 8,199 s on 32 vCPUs (Intel Xeon).", "PBEsol relaxation and displacements, in VASP, in the small cell (80 atoms): 1,146 s on 16 vCPUs (AMD EPYC).", "RPBE relaxation and displacements, in VASP, in the small cell (80 atoms): 1,685 s on 16 vCPUs (AMD EPYC).", "r²SCAN single point at another spin, in VASP, in the small cell (80 atoms): 426 s on 16 vCPUs (Intel Xeon)."]}